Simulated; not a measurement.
{"subject": "a clean grain boundary", "material": "Si (diamond)", "boundary": "Σ39 (111) twist boundary", "method": "Plane-wave PAW DFT in our DFT code, at 0 K, without vibrations or spin–orbit coupling. The cell is a periodic bicrystal of 260 atoms, with two equivalent boundaries about 16 Å apart. r²SCAN relaxed its atoms (to 0.01 eV/Å, from a shaken start in place of the program's test for saddles) and its third vector, with the other two held at r²SCAN's bulk lattice. The boundary's energy is the bicrystal's excess over the perfect crystal, on the same k-points in the plane. The work of separation is the energy to part one boundary into two faces in the same repeat, so it has no plastic work and no larger reconstruction. The faces are as the cut leaves them, and may keep part of the boundary. r²SCAN relaxed the faces on a coarser mesh, and their energy is on the bicrystal's. The values in HSE06 and PBEsol are single points on r²SCAN's structures, scaled evenly to each method's own bulk volume. The bicrystal's mesh has 3 k-points, a Gaussian smearing of 0.01 eV is extrapolated to none, and the smooth cutoff's middle is 450 eV in r²SCAN, 300 eV in HSE06 and 450 eV in PBEsol. The search for lower electronic states was on for these energies.", "search": "Potentials only proposed the structures. 7,101 trials, many with annealing, varied the grains' slide and the boundary's number of atoms, in one coincidence cell alone. Most ran on Tersoff's and Kumagai's potentials for silicon, scaled to this lattice, and the learned potential PET-MAD ranked the best. The first two searches, which were independent, ended on the same energy. r²SCAN relaxed 3 candidates, and this is the lowest that ended soundly, or the simplest within 0.003 J/m² plus 0.7% of it. The cut is the weakest that the potential found among 124 flat and wavy ones, with the two weakest compared in r²SCAN.", "lab_check": "Our energies of semiconductors' boundaries have no lab check, as we found no usable measurement in Si or Ge.", "our_tests": "These are of samples from all our crystals. Of 62 boundaries searched again, about three times as long and from other seeds, 4 fell by 3 to 5% in energy and no other by over 1%. In 30, grains 1.7 times as thick changed the energy by 1.3% on average (at most 6.5%), and the excess volume by 0.03 Å (10% of its mean). Relaxing 13 again, with no symmetry and the program's own tolerances and test for saddles, left 12 within 0.5%, while one grain of the other transformed. On six, VASP's r²SCAN was within 3% of our DFT code's in the work of separation, and in the energy within 4%, or 0.003 J/m² for a twin of 0.02.", "doubts": ["Its work of separation is an upper bound, as a larger repeat or a further search may find a weaker cut."], "geometry": {"disorientation_deg": 32.2, "lower_grain's_directions": {"x": "[7-5-2]", "y": "[13-4]"}, "r²SCAN_lattice_constants_A": [5.444, 5.444, 5.444], "in_series": ["twist on (111), at 32.2° (the twist angle)"]}, "boundary_energy_J_m2": {"r²SCAN": 0.617, "HSE06": 0.613, "PBEsol": 0.517}, "work_of_separation_J_m2": {"r²SCAN": 2.69, "HSE06": 2.75, "PBEsol": 2.65}, "agreement": "The methods agree on the sign of the boundary's energy, and span 16% of r²SCAN's value. The methods agree on the sign of the work of separation, and span 4% of r²SCAN's value.", "r²SCAN_plain_faces": {"about": "r²SCAN relaxed the perfect crystal's slab, 14 Å thick or more and in its smallest repeat, at the flat cut on this plane that the potential found weakest. Where the grains' planes differ, it's the mean of their two slabs. The work to those faces is the work of that cleaving less the boundary's energy.", "work_of_cleaving_the_perfect_crystal_J_m2": 3.12, "work_of_separation_to_those_faces_J_m2": 2.5}, "r²SCAN_form": {"about": "A bond joins atoms within 2.95 Å. An atom is disturbed if its nearest shells, of twelve or more atoms, lie, as a root mean square, over a tenth of the shortest bond from their places in either grain. A hole's radius is the distance from its middle to the nearest nucleus. Counts are for one boundary.", "excess_volume_A3_per_A2": 0.12, "repeat_in_coincidence_cells": 1, "repeat's_area_A2": 166.8, "the_boundary's_plane_is": "no mirror or glide plane", "disturbed_atoms_per_nm2": 46.2, "net_bonds_missing_per_nm2": 0.0, "bonds_cut_in_separation_per_nm2": 7.8, "shortest_distances_A": {"bicrystal": {"Si–Si": 2.3}, "bulk": {"Si–Si": 2.36}}, "roomiest_hole's_radius_A": {"bicrystal": 2.59, "bulk": 2.36}}, "r²SCAN_sites": {"about": "The 12 most disturbed of the boundary's unlike sites, and then the bulk's.", "columns": ["element", "height_over_the_boundary_A", "in_each_repeat", "bonds", "shortest_bond_A", "mean_bond_A", "voronoi_volume_A3"], "rows": [["Si", -0.87, 1, 4, 2.32, 2.35, 20.5], ["Si", -0.65, 1, 4, 2.32, 2.38, 20.4], ["Si", 0.47, 1, 4, 2.32, 2.38, 20.9], ["Si", -0.62, 1, 4, 2.32, 2.38, 20.7], ["Si", 0.77, 1, 4, 2.3, 2.34, 20.2], ["Si", -0.45, 1, 4, 2.31, 2.37, 20.6], ["Si", 0.47, 1, 4, 2.3, 2.39, 20.3], ["Si", 0.44, 1, 4, 2.32, 2.38, 20.5], ["Si", -0.67, 1, 4, 2.3, 2.35, 20.0], ["Si", 0.57, 1, 4, 2.37, 2.38, 21.4], ["Si", 0.56, 1, 4, 2.31, 2.35, 20.2], ["Si", -0.56, 1, 4, 2.3, 2.38, 20.8], ["Si", "bulk", null, 4, 2.36, 2.36, 20.2]]}, "band_edges_eV": {"about": "The bicrystal's levels are of its sampled k-points alone, which can miss their extremes by tenths of an eV, and a level within about 0.05 eV of an edge can't be told from it. The grains' edges are the perfect crystal's, aligned by the potentials at the atoms in their middles, and where the grains differ, the edge nearer to midgap is taken, and their offset alone narrows the cell's gap. A level beyond its edge, or a gap wider than the crystal's, comes from that sampling or the thin grains, and means only that no level was found in the gap there.", "r²SCAN": {"gap": 1.02, "the_perfect_crystal's_gap": 0.8, "highest_filled_level_over_the_valence_edge": -0.11, "lowest_empty_level_over_the_conduction_edge": 0.11}, "HSE06": {"gap": 1.37, "the_perfect_crystal's_gap": 1.14, "highest_filled_level_over_the_valence_edge": -0.1, "lowest_empty_level_over_the_conduction_edge": 0.14}, "PBEsol": {"gap": 0.73, "the_perfect_crystal's_gap": 0.5, "highest_filled_level_over_the_valence_edge": -0.11, "lowest_empty_level_over_the_conduction_edge": 0.13}}, "r²SCAN_other_forms": [{"repeat_in_coincidence_cells": 1, "boundary_energy_J_m2": 0.662, "excess_volume_A3_per_A2": 0.15}, {"repeat_in_coincidence_cells": 1, "boundary_energy_J_m2": 0.689, "excess_volume_A3_per_A2": 0.13}], "r²SCAN_structure": {"about": "The relaxed bicrystal, in Cartesian Å. One boundary lies at z = 15.84, and the other at about 0.", "cell": [[12.021, 6.94, 0.0], [-12.021, 6.94, 0.0], [-6.049, -2.661, 31.674]], "atoms": ["Si 2.07 4.00 0.29", "Si -1.86 5.29 0.33", "Si 0.02 10.93 0.35", "Si -8.94 6.82 0.35", "Si -5.67 4.83 0.35", "Si 5.29 5.98 0.36", "Si 10.43 7.52 0.44", "Si 1.88 7.77 0.49", "Si 3.20 9.79 0.50", "Si 8.39 8.75 0.52", "Si -5.76 8.78 0.54", "Si -3.53 11.18 0.55", "Si -3.38 8.83 0.75", "Si 2.01 3.59 2.64", "Si -1.73 4.70 2.66", "Si -0.85 0.74 2.68", "Si -5.45 5.42 2.71", "Si 4.92 6.10 2.71", "Si -9.09 6.73 2.71", "Si 0.11 10.91 2.73", "Si 1.20 7.29 2.73", "Si 7.67 8.82 2.78", "Si 3.76 9.92 2.79", "Si -6.30 9.21 2.80", "Si 8.47 4.97 2.81", "Si -2.70 8.31 2.92", "Si -0.20 2.98 3.31", "Si 5.43 8.31 3.44", "Si -11.27 6.13 3.45", "Si -1.02 6.76 3.49", "Si -8.51 8.86 3.49", "Si 2.71 5.66 3.50", "Si -7.60 5.09 3.57", "Si -3.81 4.01 3.58", "Si 6.34 4.43 3.58", "Si 9.09 7.13 3.60", "Si -4.82 7.58 3.61", "Si 1.66 9.38 3.65", "Si -2.00 10.41 3.68", "Si -0.18 2.95 5.72", "Si -11.27 6.14 5.83", "Si 5.41 8.29 5.84", "Si 2.66 5.63 5.85", "Si -8.49 8.84 5.87", "Si -1.06 6.72 5.87", "Si 6.32 4.50 5.92", "Si -3.83 4.00 5.93", "Si -7.58 5.08 5.93", "Si 9.10 7.15 5.94", "Si -4.80 7.66 5.95", "Si 1.66 9.37 5.98", "Si -1.98 10.41 6.01", "Si 0.47 5.08 6.56", "Si 1.35 1.35 6.58", "Si -2.29 2.37 6.63", "Si 3.24 7.76 6.65", "Si 6.93 6.66 6.66", "Si -6.01 3.48 6.67", "Si 4.16 4.02 6.68", "Si -4.16 9.83 6.68", "Si -6.96 7.21 6.70", "Si -3.21 6.12 6.71", "Si -9.74 4.57 6.72", "Si -1.35 12.54 6.76", "Si -0.47 8.81 6.79", "Si 0.47 5.07 8.92", "Si 1.35 1.34 8.95", "Si -2.28 2.37 8.99", "Si 3.21 7.76 9.00", "Si 6.96 6.67 9.01", "Si 4.16 4.05 9.03", "Si -4.16 9.86 9.03", "Si -6.01 3.46 9.04", "Si -6.93 7.22 9.05", "Si -3.24 6.12 9.07", "Si -9.73 4.57 9.08", "Si -1.35 12.53 9.13", "Si -0.47 8.80 9.15", "Si 1.98 3.47 9.71", "Si -1.66 4.51 9.73", "Si 4.80 6.22 9.77", "Si -9.10 6.73 9.78", "Si -4.44 1.86 9.79", "Si -8.19 2.94 9.79", "Si -6.32 9.38 9.80", "Si 1.06 7.16 9.84", "Si -3.53 11.98 9.85", "Si -2.66 8.25 9.87", "Si -5.41 5.59 9.88", "Si -0.76 0.80 9.88", "Si 0.18 10.93 9.99", "Si 2.00 3.47 12.03", "Si -1.66 4.50 12.06", "Si 4.82 6.30 12.10", "Si -9.09 6.75 12.11", "Si -8.21 2.93 12.13", "Si -6.34 9.45 12.13", "Si -4.42 1.85 12.15", "Si -2.71 8.22 12.21", "Si -3.51 11.96 12.23", "Si 1.02 7.12 12.23", "Si -0.75 0.81 12.27", "Si -5.43 5.57 12.28", "Si 0.20 10.90 12.41", "Si 2.70 5.57 12.79", "Si -8.47 8.91 12.91", "Si 6.30 4.67 12.92", "Si -3.76 3.96 12.92", "Si -7.67 5.06 12.93", "Si -1.20 6.59 12.98", "Si -0.11 2.98 12.98", "Si -2.93 0.21 13.00", "Si -4.92 7.78 13.00", "Si -6.57 1.52 13.01", "Si -11.17 6.20 13.03", "Si 1.73 9.18 13.06", "Si -2.01 10.29 13.07", "Si 3.38 5.05 14.96", "Si 3.53 2.70 15.16", "Si 5.76 5.10 15.18", "Si -8.39 5.13 15.19", "Si -3.20 4.09 15.21", "Si -1.88 6.11 15.22", "Si -10.43 6.36 15.28", "Si -5.29 7.90 15.35", "Si -6.35 2.11 15.36", "Si -3.08 0.12 15.36", "Si -0.02 2.95 15.37", "Si 1.86 8.59 15.38", "Si -2.07 9.89 15.42", "Si -2.05 2.09 16.14", "Si -6.37 9.88 16.15", "Si -5.31 0.14 16.16", "Si -8.39 2.92 16.19", "Si -3.14 7.88 16.20", "Si 1.76 1.68 16.20", "Si -6.58 6.11 16.28", "Si 2.00 6.34 16.30", "Si -5.22 4.11 16.30", "Si -0.08 5.16 16.33", "Si 0.07 9.65 16.39", "Si -14.15 5.10 16.41", "Si -11.79 5.07 16.61", "Si -6.42 10.29 18.49", "Si -1.84 1.48 18.49", "Si -7.24 6.59 18.53", "Si 1.91 2.25 18.54", "Si -5.47 0.23 18.54", "Si -3.51 7.75 18.54", "Si 2.73 6.18 18.56", "Si -8.29 2.93 18.57", "Si -0.77 5.07 18.59", "Si -4.63 3.98 18.60", "Si 0.03 8.93 18.66", "Si -2.68 11.60 18.66", "Si -11.12 5.58 18.77", "Si 4.95 5.56 19.20", "Si -4.22 9.89 19.28", "Si -7.94 8.71 19.32", "Si -2.42 3.55 19.34", "Si -8.88 5.07 19.35", "Si -6.14 2.36 19.37", "Si -5.11 6.15 19.38", "Si -1.40 7.21 19.38", "Si 1.34 4.45 19.38", "Si 0.28 0.81 19.39", "Si -3.32 -0.16 19.39", "Si 2.18 8.31 19.41", "Si -12.63 4.03 19.63", "Si 4.97 5.58 21.60", "Si -4.24 9.87 21.66", "Si -2.40 3.52 21.70", "Si -7.96 8.77 21.70", "Si -8.89 5.09 21.72", "Si -5.14 6.15 21.73", "Si -6.13 2.39 21.73", "Si -1.44 7.20 21.74", "Si 1.33 4.49 21.75", "Si -3.32 -0.21 21.75", "Si 0.31 0.81 21.75", "Si 2.20 8.30 21.76", "Si -12.61 4.01 21.93", "Si 7.15 5.07 22.41", "Si -7.66 0.77 22.46", "Si -5.78 8.28 22.49", "Si -3.94 1.93 22.49", "Si -6.73 4.56 22.49", "Si 3.49 3.98 22.50", "Si -9.53 7.22 22.52", "Si -3.01 5.62 22.52", "Si 0.70 6.65 22.53", "Si -0.27 2.95 22.54", "Si -2.12 9.30 22.56", "Si -10.41 3.50 22.57", "Si -13.22 6.17 22.62", "Si -4.85 -1.89 24.77", "Si -7.66 0.78 24.82", "Si -3.93 1.92 24.83", "Si -5.78 8.27 24.85", "Si -6.75 4.57 24.86", "Si -3.04 5.59 24.87", "Si 3.49 4.00 24.87", "Si -9.54 7.24 24.89", "Si 0.68 6.66 24.90", "Si -2.11 9.29 24.90", "Si -0.27 2.94 24.90", "Si -10.40 3.51 24.92", "Si -13.20 6.15 24.98", "Si -5.46 0.27 25.46", "Si -8.24 2.92 25.63", "Si -6.36 10.41 25.64", "Si -14.75 4.49 25.64", "Si -7.38 6.72 25.64", "Si -4.61 4.02 25.65", "Si 0.08 8.83 25.66", "Si -0.90 5.07 25.66", "Si 2.84 6.13 25.67", "Si 1.91 2.45 25.69", "Si -3.65 7.70 25.69", "Si -1.81 1.35 25.73", "Si -11.02 5.64 25.79", "Si -5.44 0.25 27.75", "Si -8.22 2.90 27.98", "Si -14.75 4.44 27.99", "Si -6.33 10.41 28.00", "Si -7.39 6.77 28.01", "Si -4.65 4.01 28.01", "Si -0.94 5.07 28.01", "Si -11.93 1.91 28.01", "Si 2.83 6.15 28.04", "Si -3.63 7.67 28.05", "Si 1.89 2.51 28.07", "Si -1.83 1.33 28.10", "Si -11.00 5.66 28.19", "Si -6.95 -1.30 28.61", "Si -3.37 -0.38 28.72", "Si -6.08 2.28 28.73", "Si -1.42 7.24 28.79", "Si -5.28 6.15 28.80", "Si -9.78 1.35 28.82", "Si -8.78 5.04 28.82", "Si -2.54 3.47 28.84", "Si -12.59 4.05 28.85", "Si -7.95 8.97 28.85", "Si 1.19 4.63 28.86", "Si -4.21 9.74 28.89", "Si -11.65 7.87 28.90", "Si -6.28 -0.79 30.78", "Si -3.92 -0.83 30.98", "Si -6.12 1.57 30.99", "Si -5.97 6.06 31.05", "Si -0.83 7.11 31.08", "Si -8.05 4.87 31.09", "Si 0.53 5.11 31.11", "Si -7.81 9.54 31.19", "Si -2.91 3.34 31.19", "Si -9.68 1.36 31.20", "Si -12.75 4.14 31.22", "Si 0.32 1.34 31.23", "Si -4.00 9.12 31.24"]}, "notes_on_the_results": {"doubts": ["In r²SCAN, HSE06 and PBEsol the cleaved cell is spin-polarised."]}, "run_times": ["search for the boundary's low forms, on Tersoff's potential for silicon (in LAMMPS) and the learned potential PET-MAD, 2 runs: 2,867 to 3,869 s each on 16 vCPUs (AMD EPYC, Intel Xeon).", "search for the boundary's low forms, on Kumagai's potential for silicon (in LAMMPS) and the learned potential PET-MAD, 2 runs: 2,955 to 3,754 s each on 16 vCPUs (AMD EPYC).", "r²SCAN relaxation of the bulk, in our DFT code (2 atoms): 4 s on 16 vCPUs (AMD EPYC).", "r²SCAN relaxation of one form of the boundary, with single points of it and of the perfect crystal, in our DFT code, 3 runs (258 to 260 atoms): 130 to 131 s each on 32 vCPUs (AMD EPYC 9755).", "r²SCAN single points of the bicrystal and the perfect crystal, in our DFT code (260 atoms): 388 s on 32 vCPUs (Intel Xeon).", "search for the weakest cut, on the learned potential PET-MAD (260 atoms): 313 s on 16 vCPUs (Intel Xeon).", "r²SCAN relaxation and single point of the cleaved cell, in our DFT code, 2 runs (260 atoms): 2,747 to 3,146 s each on 32 vCPUs (Intel Xeon).", "HSE06 relaxation of the bulk, in our DFT code (2 atoms): 17 s on 16 vCPUs (AMD EPYC).", "HSE06 single points of the bicrystal and the perfect crystal, in our DFT code (260 atoms): 60 s on one H100.", "HSE06 single point of the cleaved cell, in our DFT code (260 atoms): 136 s on one H100.", "PBEsol relaxation of the bulk, in our DFT code (2 atoms): 4 s on 16 vCPUs (AMD EPYC).", "PBEsol single points of the bicrystal and the perfect crystal, in our DFT code (260 atoms): 15 s on one H100.", "PBEsol single point of the cleaved cell, in our DFT code (260 atoms): 51 s on one H100.", "r²SCAN single points of the bicrystal and the perfect crystal, in our DFT code, 2 runs (258 to 260 atoms): 18 to 19 s each on one H100.", "search for the perfect crystal's weakest flat cut, on the learned potential PET-MAD (10 atoms): 17 s on 8 vCPUs (AMD EPYC).", "r²SCAN relaxation and single point of the cleaved cell, in our DFT code (10 atoms): 140 s on 8 vCPUs (Intel Xeon)."]}